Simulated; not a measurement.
{"formula": "FrF2", "space_group": "I4/mmm", "property": "altermagnetism and spin splitting", "method": {"name": "r²SCAN", "program": "dft", "known_error": "Its classing of a given order agreed with a second analysis for all 137 antiferromagnets in our tests, so it is as sure as the calculated order and structure."}, "notes": ["The values leave out spin–orbit coupling.", "The remaining notes are on the crystal's structure and ground state.", "Nearly all the compounds of Fr from which the hull is built are copies of like elements' compounds, so a missing competing phase is likelier than usual.", "Where the moments lie on non-metals, the gap in r²SCAN can be far narrower than a hybrid functional's.", "With spin–orbit coupling a gap in r²SCAN is usually too narrow, so it needn't be nearer the real one than the gap without.", "r²SCAN can choose the wrong magnetic order, or give one to a crystal that really has none."], "structure": {"cell": {"a": 4.302, "c": 7.991}, "sites": [["Fr", "2a", 0, 0, 0], ["F", "4e", 0, 0, 0.377]], "relaxed_in": "r²SCAN", "starting_structure": "a guess, made by putting other elements into another crystal's structure, with its cell estimated from like compounds, by learned potentials and a fit to DFT's volumes"}, "values": {"is_altermagnet": false, "largest_spin_moment_within_a_sphere_μB": 0.47}, "ground_state": {"method": "r²SCAN", "program": "dft", "energy_above_hull_meV_per_atom": 0, "magnetic_order": "antiferromagnetic"}, "notes_on_the_results": {"notes": ["In the calculated order, spins are parallel out to 1.97 Å, and opposed in half of the F–F pairs at 3.66 Å and in half at 4.30 Å. The real crystal's pattern can be another.", "It isn't an altermagnet, since a translation takes one spin's atoms to the other's, which makes the two spins' bands the same at every k-point. None of the orders that were searched is one."]}}